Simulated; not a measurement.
{"material": "I4₁/amd LuVO₄(100) on I4/m CsAgO(110)", "family": "junctions of semiconductors and insulators", "design": {"substrate": "CsAgO", "film": "LuVO4", "fit": 1}, "method": "One abrupt interface between two stoichiometric slabs in vacuum, at 0 K, with the film strained to the substrate. Indices are on the axes of each space group's standard setting. Each crystal was relaxed beforehand in r²SCAN+rVV10 in VASP. The learned potential PET-MAD ranked its faces and endings, and with D3 chose the arrangement, and but for magnetic metals and some other magnets set the film's thinning and inner displacements and each slab's far face, which DFT holds as they are. r²SCAN+rVV10 in our DFT code (PAW, 480 eV, dipole correction) relaxed up to 6 Å on each side of the interface, and the same atoms of each slab alone, for up to three pairs of endings. The values are those of the pair with the highest work of separation less the cost of its two cuts, which is the potential's less what the bare slabs gain in DFT. Band edges are those of the unstrained bulk crystals in HSE06, plus any spin–orbit shift from r²SCAN in VASP, lined up by the atoms' potentials in each slab's middle, and followed to the interface along any field there.", "check_against_measurements": {"summary": "The valence offsets were compared with published measurements on 103 pairs, whatever face was measured, and the conduction offsets on 40, many of them derived from measured gaps. They were 0.91 and 0.93 eV off (root mean square). Half of the valence offsets were within 0.38 eV, but 19 missed by over 1 eV, and the worst by 3.9 eV. Sorted afterwards, those with a face that is said to be made neutral by a partly filled plane, or with a warning of a field, did no better than predicting no change, and those with a gap of over 6 eV were about 1.2 eV off. The work and the dipole are unchecked. About a fifth of the library was added after this comparison: most of its magnets, ordered alloys and semimetals, every crystal of over 24 atoms, and those with Pr, Nd or a noble gas.", "properties": {"valence offset": {"bar": "missed, with a mean error in a change of 0.92 eV, against a bar of 0.35 and 1.76 for predicting no change", "least_change_taken_as_resolved": "0.95 eV"}, "conduction offset": {"bar": "missed, with a mean error in a change of 0.70 eV, against a bar of 0.35 and 1.42 for predicting no change", "least_change_taken_as_resolved": "0.95 eV"}}}, "known_limit": "Where our DFT code holds a lanthanide's 4f shell in the core, it uses pslibrary's PAW files with an added f projector. That projector was set by agreement with VASP, so a repeat in VASP isn't wholly independent. Our DFT code often warns that a k-mesh, which is shifted off Γ, lacks the crystal's symmetry. For 107 bulk crystals with that warning, the HSE06 gaps were within 0.1 eV of VASP's. Its effect on the slabs is untested.", "warnings": ["The 4f electrons of Lu are held in the core, as for a trivalent atom, by pslibrary's PAW files with an added f projector that was set by agreement with VASP.", "Nothing tests how far the two crystals would react in time, or whether this interface could be grown. Other faces, endings or oxygen contents can give very different values."], "caution": "Some of these results are doubtful; see the notes after them.", "substrate": {"formula": "CsAgO", "space_group": "I4/m", "lattice_lengths_A": [10.12, 10.12, 6.149], "face": "(110)", "cells_in_the_ending": 1, "outer_planes_before_relaxing": "Cs₂AgO₂, Ag₂ at 2.2 Å", "on_the_relaxed_bare_face": "each element's outermost atom lies at a depth of 0.0 Å for Cs, 0.3 Å for Ag and 0.3 Å for O", "hse06_gap_eV": 2.73, "r2scan_rvv10_gap_without_spin_orbit_coupling_eV": 1.8, "spin_orbit_coupling_included": true, "bare_ionisation_energy_eV": 3.8, "bare_electron_affinity_eV": 1.06}, "film": {"formula": "LuVO4", "space_group": "I4_1/amd", "lattice_lengths_A": [6.945, 6.945, 6.195], "face": "(100)", "cells_in_the_ending": 1, "outer_planes_before_relaxing": "O₂, Lu₂V₂O₄ at 1.3 Å, O₂ at 2.6 Å", "on_the_relaxed_bare_face": "each element's outermost atom lies at a depth of 0.0 Å for O, 1.2 Å for V and 1.3 Å for Lu", "note": "The lattice lengths are the unstrained crystal's, and the bare levels the strained film's.", "hse06_gap_eV": 4.42, "r2scan_rvv10_gap_without_spin_orbit_coupling_eV": 3.26, "spin_orbit_coupling_included": true, "bare_ionisation_energy_eV": 8.72, "bare_electron_affinity_eV": 4.3}, "fit": "2 cells of LuVO₄(100) on 2 of CsAgO(110), with [001] along [001], in 88.0 Å² and 216 atoms; the film is strained by +3.0% and −0.7% in the plane and −0.1% along its normal", "values": {"valence_offset_eV": -3.22, "conduction_offset_eV": -1.53, "work_of_separation_J_per_m2": 0.37, "shortest_distance_across_A": 2.82, "interface_dipole_eV": 1.71, "alignment": "staggered (type II), with the lower conduction edge in LuVO₄ and the higher valence edge in CsAgO"}, "standard_errors": {"valence_offset_eV": 0.2, "conduction_offset_eV": 0.2, "interface_dipole_eV": 0.2}, "definitions": {"valence_offset_eV": "The film's valence edge less the substrate's.", "conduction_offset_eV": "The film's conduction edge less the substrate's.", "work_of_separation_J_per_m2": "The energy to part the interface into two relaxed slabs, with the film still strained.", "shortest_distance_across_A": "The shortest distance between an atom of the substrate and one of the film.", "interface_dipole_eV": "How far joining raises the film's levels against the substrate's, from where a common vacuum level puts them.", "standard_errors": "Rough allowances for tied endings, a field in a slab, charge in r²SCAN's bands or a semimetal's gap on the k-mesh. They aren't statistical, and leave out the method's own error."}, "search": ["the learned potential PET-MAD, with D3's dispersion, relaxed 32 placings, and has a work of separation of 0.49 J/m² for this one", "CsAgO ends, before relaxing and in one cell of its face, in Cs₂AgO₂, Ag₂ at 2.2 Å", "LuVO₄ ends, before relaxing and in one cell of its face, in O₂, Lu₂V₂O₄ at 1.3 Å, O₂ at 2.6 Å"], "other_endings": [], "bonding": "shortest distance across 2.82 Å (O–Ag, the film's atom first); contacts within 1.17 times their covalent radii and 0.7 Å of both atoms' shortest: O–Cs 11.4 per nm² at 2.99–3.61 Å, V–Cs 2.3 per nm² at 3.79 Å", "structure": {"cell_A": [[6.149, 0.0, 0.0], [0.0, 14.312, 0.0], [0.0, 0.0, 56.0]], "symbols": "Cs Cs O Ag O Ag Ag O Ag O Cs Cs Cs Cs O Ag O Ag Ag O Ag O Cs Cs Cs Cs O Ag O Ag Ag O Ag O Cs Cs Cs Cs O Ag O Ag Ag O Ag O Cs Cs Cs Cs O Ag O Ag Ag O Ag O Cs Cs Cs Cs O Ag O Ag Ag O Ag O Cs Cs O O Lu Lu V V O O O O O O O O Lu Lu V V O O O O O O O O Lu Lu V V O O O O O O O O Lu Lu V V O O O O O O O O Lu Lu V V O O O O O O O O Lu Lu V V O O O O O O O O Lu Lu V V O O O O O O O O Lu Lu V V O O O O O O O O Lu Lu V V O O O O O O O O Lu Lu V V O O O O O O O O Lu Lu V V O O O O O O O O Lu Lu V V O O O O O O", "substrate_atoms": 72, "positions_from_the_learned_potential_A": [[0.0, 2.29, 7.37], [3.08, 4.88, 7.38], [3.07, 2.06, 7.74], [0.0, 7.16, 7.72], [0.01, 5.11, 7.75], [3.08, 2.07, 9.78], [6.15, 5.1, 9.8], [3.07, 2.05, 11.83], [3.07, 0.01, 11.84], [6.15, 5.12, 11.85], [6.15, 2.17, 11.95], [3.07, 5.0, 11.96], [3.07, 2.16, 14.78], [0.0, 4.99, 14.79], [6.15, 2.04, 14.89], [3.07, 7.15, 14.9], [3.07, 5.1, 14.91], [0.0, 2.05, 16.94], [3.07, 5.11, 16.95], [6.15, 2.05, 18.99], [6.15, 0.01, 19.0], [3.07, 5.12, 19.0], [3.07, 2.17, 19.11], [6.15, 5.0, 19.12], [0.0, 2.16, 21.94], [3.07, 4.99, 21.94], [3.08, 2.04, 21.98], [6.14, 7.15, 22.04], [6.14, 5.11, 22.03], [2.97, 2.04, 24.03], [0.09, 5.11, 24.09], [2.83, 2.02, 26.04], [2.84, 14.3, 26.12], [0.2, 5.1, 26.11], [5.97, 2.17, 26.41], [3.22, 4.91, 26.47], [3.08, 9.45, 7.37], [0.01, 12.04, 7.38], [6.15, 9.22, 7.74], [3.08, 0.01, 7.72], [3.08, 12.27, 7.75], [0.0, 9.23, 9.78], [3.07, 12.26, 9.8], [6.15, 9.21, 11.83], [6.15, 7.16, 11.84], [3.07, 12.27, 11.85], [3.07, 9.32, 11.95], [6.15, 12.15, 11.96], [0.0, 9.32, 14.78], [3.07, 12.14, 14.79], [3.07, 9.2, 14.89], [6.15, 14.3, 14.9], [0.0, 12.26, 14.91], [3.07, 9.21, 16.94], [6.15, 12.26, 16.95], [3.07, 9.21, 18.99], [3.07, 7.16, 19.0], [6.15, 12.27, 19.0], [6.15, 9.32, 19.11], [3.07, 12.15, 19.12], [3.07, 9.32, 21.94], [0.0, 12.14, 21.94], [6.14, 9.2, 22.04], [3.09, 14.31, 21.99], [3.09, 12.26, 21.98], [0.09, 9.19, 24.1], [2.97, 12.26, 24.03], [0.2, 9.18, 26.11], [0.2, 7.14, 26.2], [2.83, 12.26, 26.04], [3.22, 9.37, 26.45], [5.97, 12.11, 26.42], [0.91, 3.54, 48.63], [1.75, 14.28, 48.63], [3.59, 7.13, 47.31], [5.21, 3.55, 47.31], [2.09, 3.55, 47.46], [0.57, 7.12, 47.46], [3.21, 4.86, 47.5], [5.59, 5.81, 47.5], [3.21, 2.23, 47.5], [5.59, 1.28, 47.5], [1.62, 7.12, 46.08], [1.04, 3.55, 46.08], [4.08, 7.12, 45.19], [4.73, 3.55, 45.19], [0.56, 3.55, 43.91], [2.09, 7.13, 43.91], [5.18, 7.13, 43.88], [3.62, 3.55, 43.88], [0.09, 1.3, 43.88], [2.56, 2.22, 43.88], [0.09, 5.8, 43.88], [2.56, 4.87, 43.88], [4.73, 3.55, 42.58], [4.07, 7.13, 42.58], [1.0, 3.55, 41.72], [1.65, 14.29, 41.72], [3.62, 7.13, 40.42], [5.18, 3.55, 40.42], [2.11, 3.55, 40.42], [0.54, 7.13, 40.42], [3.2, 4.85, 40.42], [5.6, 5.83, 40.42], [3.2, 2.25, 40.41], [5.59, 1.27, 40.42], [1.65, 7.13, 39.11], [1.0, 3.55, 39.11], [4.07, 7.12, 38.25], [4.73, 3.55, 38.25], [0.54, 3.55, 36.95], [2.11, 7.13, 36.95], [5.18, 7.13, 36.95], [3.62, 3.55, 36.95], [0.13, 1.27, 36.95], [2.52, 2.25, 36.95], [0.13, 5.83, 36.94], [2.52, 4.85, 36.94], [4.73, 3.55, 35.64], [4.07, 7.13, 35.64], [1.0, 3.55, 34.78], [1.65, 14.29, 34.78], [3.64, 7.13, 33.48], [5.17, 3.55, 33.5], [2.11, 3.55, 33.49], [0.55, 7.13, 33.49], [3.17, 4.88, 33.48], [5.63, 5.8, 33.47], [3.17, 2.22, 33.48], [5.64, 1.3, 33.47], [1.65, 7.13, 32.17], [1.0, 3.55, 32.18], [4.09, 7.13, 31.24], [4.68, 3.57, 31.3], [0.51, 3.58, 30.09], [2.08, 7.13, 30.06], [5.12, 7.13, 29.86], [3.62, 3.54, 29.94], [0.16, 1.3, 29.78], [2.53, 2.23, 29.91], [0.09, 5.81, 29.86], [2.5, 4.86, 29.83], [4.79, 3.54, 28.74], [3.91, 7.13, 28.67], [0.91, 10.7, 48.63], [1.75, 7.13, 48.63], [3.59, 14.28, 47.31], [5.21, 10.7, 47.31], [2.09, 10.7, 47.46], [0.57, 14.28, 47.46], [3.21, 12.02, 47.5], [5.59, 12.97, 47.5], [3.21, 9.39, 47.5], [5.59, 8.44, 47.5], [1.62, 14.28, 46.08], [1.04, 10.7, 46.08], [4.08, 14.28, 45.19], [4.73, 10.71, 45.19], [0.56, 10.71, 43.91], [2.09, 14.29, 43.91], [5.18, 14.28, 43.88], [3.62, 10.71, 43.88], [0.09, 8.45, 43.88], [2.56, 9.38, 43.88], [0.09, 12.95, 43.88], [2.56, 12.03, 43.88], [4.73, 10.71, 42.58], [4.07, 14.28, 42.58], [1.0, 10.7, 41.72], [1.65, 7.13, 41.72], [3.62, 14.28, 40.42], [5.18, 10.7, 40.42], [2.11, 10.71, 40.42], [0.54, 14.28, 40.42], [3.2, 12.0, 40.42], [5.6, 12.99, 40.42], [3.2, 9.41, 40.41], [5.59, 8.42, 40.42], [1.65, 14.28, 39.11], [1.0, 10.71, 39.11], [4.07, 14.28, 38.25], [4.73, 10.71, 38.25], [0.54, 10.7, 36.95], [2.11, 14.28, 36.95], [5.18, 14.28, 36.95], [3.62, 10.71, 36.95], [0.13, 8.43, 36.95], [2.52, 9.41, 36.95], [0.13, 12.98, 36.94], [2.52, 12.0, 36.94], [4.73, 10.71, 35.64], [4.07, 14.28, 35.64], [1.0, 10.7, 34.78], [1.65, 7.13, 34.78], [3.65, 14.28, 33.48], [5.17, 10.71, 33.5], [2.11, 10.7, 33.49], [0.56, 14.28, 33.47], [3.17, 12.03, 33.48], [5.64, 12.96, 33.47], [3.17, 9.38, 33.48], [5.63, 8.45, 33.47], [1.66, 14.28, 32.15], [1.0, 10.69, 32.18], [4.15, 14.28, 31.25], [4.68, 10.68, 31.3], [0.5, 10.68, 30.09], [2.17, 14.29, 30.04], [5.2, 14.28, 29.88], [3.62, 10.71, 29.95], [0.09, 8.44, 29.85], [2.5, 9.4, 29.82], [0.15, 12.96, 29.78], [2.52, 12.03, 29.92], [4.79, 10.72, 28.74], [4.04, 14.28, 28.68]], "relaxed_positions_A": [[0.0, 2.29, 7.37], [3.08, 4.88, 7.38], [3.07, 2.06, 7.74], [0.0, 7.16, 7.72], [0.01, 5.11, 7.75], [3.08, 2.07, 9.78], [6.15, 5.1, 9.8], [3.07, 2.05, 11.83], [3.07, 0.01, 11.84], [6.15, 5.12, 11.85], [6.15, 2.17, 11.95], [3.07, 5.0, 11.96], [3.07, 2.16, 14.78], [0.0, 4.99, 14.79], [6.15, 2.04, 14.89], [3.07, 7.15, 14.9], [3.07, 5.1, 14.91], [0.0, 2.05, 16.94], [3.07, 5.11, 16.95], [6.15, 2.05, 18.99], [6.15, 0.01, 19.0], [3.07, 5.12, 19.0], [3.07, 2.17, 19.11], [6.15, 5.0, 19.12], [0.0, 2.16, 21.94], [3.07, 4.99, 21.94], [3.08, 2.04, 22.04], [6.14, 7.15, 22.08], [6.15, 5.11, 22.09], [2.94, 2.02, 24.09], [0.1, 5.12, 24.14], [2.78, 2.03, 26.11], [2.76, 14.3, 26.19], [0.21, 5.1, 26.18], [5.93, 2.18, 26.33], [3.22, 4.91, 26.41], [3.08, 9.45, 7.37], [0.01, 12.04, 7.38], [6.15, 9.22, 7.74], [3.08, 0.01, 7.72], [3.08, 12.27, 7.75], [0.0, 9.23, 9.78], [3.07, 12.26, 9.8], [6.15, 9.21, 11.83], [6.15, 7.16, 11.84], [3.07, 12.27, 11.85], [3.07, 9.32, 11.95], [6.15, 12.15, 11.96], [0.0, 9.32, 14.78], [3.07, 12.14, 14.79], [3.07, 9.2, 14.89], [6.15, 14.3, 14.9], [0.0, 12.26, 14.91], [3.07, 9.21, 16.94], [6.15, 12.26, 16.95], [3.07, 9.21, 18.99], [3.07, 7.16, 19.0], [6.15, 12.27, 19.0], [6.15, 9.32, 19.11], [3.07, 12.15, 19.12], [3.07, 9.32, 21.94], [0.0, 12.14, 21.94], [6.15, 9.19, 22.09], [3.09, 14.31, 22.04], [3.09, 12.26, 22.05], [0.1, 9.17, 24.15], [2.94, 12.27, 24.09], [0.21, 9.18, 26.18], [0.22, 7.14, 26.27], [2.78, 12.26, 26.12], [3.22, 9.37, 26.4], [5.93, 12.11, 26.34], [0.91, 3.54, 48.56], [1.75, 14.28, 48.57], [3.6, 7.13, 47.24], [5.21, 3.55, 47.24], [2.09, 3.55, 47.39], [0.57, 7.12, 47.39], [3.22, 4.86, 47.43], [5.6, 5.81, 47.43], [3.22, 2.23, 47.43], [5.6, 1.28, 47.43], [1.62, 7.12, 46.01], [1.04, 3.55, 46.01], [4.08, 7.12, 45.12], [4.73, 3.55, 45.12], [0.57, 3.55, 43.84], [2.1, 7.13, 43.84], [5.18, 7.13, 43.81], [3.63, 3.55, 43.81], [0.1, 1.3, 43.81], [2.57, 2.22, 43.81], [0.09, 5.8, 43.81], [2.56, 4.87, 43.81], [4.73, 3.55, 42.51], [4.08, 7.13, 42.51], [1.0, 3.55, 41.66], [1.66, 14.29, 41.66], [3.62, 7.13, 40.35], [5.19, 3.55, 40.35], [2.11, 3.55, 40.35], [0.55, 7.13, 40.35], [3.21, 4.85, 40.35], [5.6, 5.83, 40.35], [3.21, 2.25, 40.35], [5.6, 1.27, 40.35], [1.66, 7.13, 39.04], [1.0, 3.55, 39.04], [4.08, 7.12, 38.19], [4.73, 3.55, 38.19], [0.55, 3.55, 36.88], [2.11, 7.13, 36.88], [5.19, 7.13, 36.88], [3.62, 3.55, 36.88], [0.13, 1.27, 36.88], [2.53, 2.25, 36.88], [0.13, 5.83, 36.88], [2.52, 4.85, 36.88], [4.73, 3.55, 35.57], [4.08, 7.13, 35.57], [1.0, 3.55, 34.72], [1.66, 14.29, 34.72], [3.62, 7.13, 33.41], [5.19, 3.55, 33.43], [2.12, 3.55, 33.43], [0.54, 7.13, 33.43], [3.19, 4.88, 33.44], [5.62, 5.8, 33.42], [3.19, 2.22, 33.43], [5.63, 1.3, 33.42], [1.67, 7.13, 32.12], [1.0, 3.56, 32.13], [4.08, 7.13, 31.23], [4.7, 3.57, 31.28], [0.51, 3.58, 30.06], [2.08, 7.13, 30.02], [5.12, 7.13, 29.85], [3.63, 3.55, 29.93], [0.18, 1.3, 29.8], [2.54, 2.22, 29.9], [0.1, 5.82, 29.87], [2.48, 4.86, 29.82], [4.81, 3.54, 28.74], [3.9, 7.13, 28.68], [0.91, 10.7, 48.56], [1.75, 7.13, 48.57], [3.6, 14.28, 47.24], [5.21, 10.7, 47.24], [2.09, 10.7, 47.39], [0.57, 14.28, 47.39], [3.22, 12.02, 47.43], [5.6, 12.97, 47.43], [3.22, 9.39, 47.43], [5.6, 8.44, 47.43], [1.62, 14.28, 46.01], [1.04, 10.7, 46.01], [4.08, 14.28, 45.12], [4.73, 10.71, 45.12], [0.57, 10.71, 43.84], [2.1, 14.29, 43.84], [5.18, 14.28, 43.81], [3.63, 10.71, 43.81], [0.1, 8.45, 43.81], [2.57, 9.38, 43.81], [0.09, 12.95, 43.81], [2.56, 12.03, 43.81], [4.73, 10.7, 42.51], [4.08, 14.28, 42.51], [1.0, 10.7, 41.66], [1.66, 7.13, 41.66], [3.62, 14.28, 40.35], [5.19, 10.7, 40.35], [2.11, 10.71, 40.35], [0.55, 14.28, 40.35], [3.21, 12.0, 40.35], [5.6, 12.99, 40.35], [3.21, 9.41, 40.35], [5.6, 8.42, 40.35], [1.66, 14.28, 39.04], [1.0, 10.71, 39.04], [4.08, 14.28, 38.19], [4.73, 10.71, 38.19], [0.55, 10.7, 36.88], [2.11, 14.28, 36.88], [5.19, 14.28, 36.88], [3.62, 10.71, 36.88], [0.13, 8.43, 36.88], [2.53, 9.41, 36.88], [0.13, 12.98, 36.88], [2.52, 12.0, 36.88], [4.73, 10.7, 35.57], [4.08, 14.28, 35.57], [1.0, 10.7, 34.72], [1.66, 7.13, 34.72], [3.64, 14.28, 33.41], [5.19, 10.7, 33.43], [2.12, 10.71, 33.43], [0.55, 14.28, 33.41], [3.19, 12.03, 33.43], [5.63, 12.96, 33.42], [3.19, 9.38, 33.43], [5.62, 8.45, 33.42], [1.68, 14.28, 32.1], [1.0, 10.7, 32.13], [4.14, 14.28, 31.25], [4.7, 10.68, 31.28], [0.51, 10.68, 30.05], [2.18, 14.28, 30.0], [5.21, 14.28, 29.89], [3.63, 10.71, 29.93], [0.1, 8.44, 29.87], [2.48, 9.4, 29.82], [0.18, 12.96, 29.8], [2.54, 12.03, 29.9], [4.81, 10.72, 28.74], [4.07, 14.28, 28.69]], "largest_force_eV_per_A": 0.022}, "notes_on_the_results": {"warnings": ["In r²SCAN's narrower gaps the two crystals' bands overlap, so charge that passes between them may make the offsets too small."]}, "run_times": ["structure search with the learned potential PET-MAD and D3 (216 atoms): 497 s on 16 vCPUs (AMD EPYC).", "r²SCAN+rVV10 potentials and edges of a bulk crystal in our DFT code (12 atoms): 8 s on 16 vCPUs (AMD EPYC).", "HSE06 band edges of a bulk crystal in our DFT code (12 atoms): 19 s on 16 vCPUs (AMD EPYC).", "r²SCAN+rVV10 potentials and edges of a bulk crystal in our DFT code (12 atoms): 6 s on 16 vCPUs (AMD EPYC).", "HSE06 band edges of a bulk crystal in our DFT code (12 atoms): 53 s on 16 vCPUs (AMD EPYC).", "r²SCAN+rVV10 relaxation of a slab in our DFT code, 2 runs (144 to 216 atoms): 1,037 to 18,356 s each on 16 vCPUs (AMD EPYC, Intel Xeon).", "r²SCAN+rVV10 single point of a slab in our DFT code, 2 runs (144 to 216 atoms): 562 to 7,448 s each on 16 vCPUs (Intel Xeon).", "r²SCAN+rVV10 relaxation of a slab in our DFT code (72 atoms): 84 s on 16 vCPUs (AMD EPYC).", "r²SCAN+rVV10 single point of a slab in our DFT code (72 atoms): 66 s on 16 vCPUs (Intel Xeon)."]}